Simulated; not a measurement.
{"formula": "Ir3PdSn4", "space_group": "P2/m", "property": "Bader charges", "method": {"name": "r²SCAN, with Bader's analysis of the density", "program": "our DFT code", "known_error": "In our tests on over 100 crystals, our DFT code's and VASP's mean charges of an element differed by 0.01 e in the median, and by about 0.3 e at most, in perchlorates, where our DFT code's match a calculation with all the electrons."}, "notes": ["Sites are numbered by element in the order of the structure's list, and are given only where an element's atoms differ by 0.05 e or more.", "A Bader charge is not an oxidation state: in a salt it's usually smaller, and in an alloy it also counts how the atoms share the space.", "Our own script averages the atoms' charges, and gives any maximum of the density on a bond between two like atoms of a non-metal or metalloid to those atoms.", "Electrons between the atoms, as in an electride, count as an atom's unless the density has a maximum there.", "The values leave out spin–orbit coupling."], "structure": {"cell": {"a": 5.619, "b": 4.014, "c": 6.955, "beta": 90.12}, "sites": [["Ir", "1a", 0, 0, 0], ["Ir", "1d", 0.5, 0, 0], ["Ir", "1f", 0, 0.5, 0.5], ["Pd", "1h", 0.5, 0.5, 0.5], ["Sn", "2m", 0.2406, 0, 0.6703], ["Sn", "2n", 0.2474, 0.5, 0.1639]], "relaxed_in": "r²SCAN", "starting_structure": "a guess, made by putting other elements into another crystal's structure, and relaxing or resizing it with learned potentials"}, "values": {"mean_charges_e": {"Ir": -0.96, "Pd": -0.54, "Sn": 0.86}, "charges_of_unlike_sites_e": {"Ir1": -0.95, "Ir2": -0.93, "Ir3": -1.0}, "mean_basin_volumes_Å3": {"Ir": 21.9, "Pd": 19.3, "Sn": 18.0}}, "ground_state": {"method": "r²SCAN", "program": "our DFT code", "energy_above_hull_meV_per_atom": 0, "magnetic_order": "none"}, "run_times": {"this_property": ["Our DFT code, r²SCAN single point with Bader charges (8 atoms, 540 k-points): 14 s on 16 vCPUs (AMD EPYC)."]}}